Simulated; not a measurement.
{"reaction": "MoOF4 + Si(NH2)(OSiH3)3 → MoO(NHSi(OSiH3)3)F3 + HF", "site": "Si(NH2)(OSiH3)3 stands for an amino group on oxide. The surface is silicon oxynitride.", "what": "Exchange. It breaks Mo–F and H–N, and makes Mo–N and H–F.", "about": "In area-selective deposition, unwanted growth often starts at a few sites or flaws of the surface that should stay bare. This is one first reaction at such a site, of a precursor, a fragment of one, an inhibitor, a co-reactant or a by-product. The second reactant is a small molecule that stands for one site of a surface, and its other groups only cap the bonds that would go on into the solid. It's free in the gas, so it lacks the solid's stiffness, crowding and neighbouring sites, and a cap that bends round and binds can set a value or a trend. Each molecule is taken as a monomer, though some dimerise, as many of Al's do. The entropies and rates are those of two free molecules, so they don't give a chance of sticking to a surface. The reaction was listed by rule, so the same pair may react faster in another way, and its molecules may never have been made. A complex may be held by a cap, and needn't be the lowest. Formulas show which atoms were joined at the start, and no multiple bonds.", "method": {"program": "PySCF 2.15.1, in Gaussian basis sets with density fitting. Elements beyond Kr have scalar-relativistic core potentials, and lighter ones no relativity.", "search": "The learned potential OrbMol-v2 searched each molecule's shapes, conformers and spins. It sought the path from random guesses with the bonds half made, and by drawing the free molecules together, and followed each saddle down on both sides. Isomers of one complex are taken to interconvert freely.", "structures": "The lowest few forms of each molecule and the lowest path's saddles were relaxed in ωB97X-D3(BJ), in def2-TZVP with def2-SVP on C and H. So were that path's intermediates, and the reactants' complex and the deepest one where the potential binds them by over 34 kJ/mol, in one whole spin. That functional also gave the harmonic vibrations (by finite differences), the dipoles, the Mayer bond orders and the Hirshfeld charges, whose free atoms are spherical, spin-restricted Hartree–Fock ones.", "energies": "Single points on those structures in def2-TZVPD, with no counterpoise correction. ωB97M-V is the main method, and each molecule has the spin that is lowest in it. Open shells are unrestricted, and so is a singlet saddle, pair's complex or molecule with a partly filled d shell, where ωB97X-D3(BJ) finds that lower. Those states were tested for stability only in that functional, from which the others start. The d⁰ molecules of Cr, Ru and Os were tested too, unless a doubt says otherwise, but are taken as open shells only where all four functionals prefer that by 8 kJ/mol or more, since exact exchange favours it. Other singlet molecules are restricted and untested. r²SCAN has no exact exchange, and usually puts barriers too low. Spin–orbit coupling is left out, but for the levels of free O, OH and halogen atoms, which are from separate first-order PBE0 runs in our DFT code.", "thermal_terms": "Ideal gases at 1 bar, of rigid rotors with unscaled harmonic vibrations, each in one conformer. The entropy of modes under about 100 cm⁻¹ is damped by Grimme's formula. All the methods share these terms.", "rates": "Transition-state theory from the free reactants over each saddle, with Eckart's tunnelling. That is in series with their meeting, as hard spheres 5 Å across, and with the products' parting, by detailed balance with such a meeting (or for a single product, with its falling apart at kT/h). They're forward rates, in the limit of high pressure, with any complex in a steady state. An error of 10 kJ/mol changes one eightfold at 300 °C. The shared entropies' error can be tenfold too, and isn't in the spread."}, "known_errors": ["Against measurements on small molecules, ωB97M-V missed three of our five marks. Its reaction enthalpies are off by 7 kJ/mol on average (8%) in 27 cases with no transition metal, which passed, and by 20 (24%) in 14 with one, which missed. Its 16 rates of abstraction are off threefold on average, which passed. Its 12 other rates are off twentyfold, and their changes between like cases by 106%, which missed. The worst are its only two of transition metals: Ti(NMe2)4 with NH3 is ten million times too slow, for no known reason, and Fe(CO)4 with H2, which changes spin, 20,000 times too fast. Its 20 activation energies are off by 7 kJ/mol (42%), which missed. In that order CCSD(T), which lacks that Ti case, is off by 6%, 16%, elevenfold, eightfold and 21%. Four more cases have no calculated rate. Nearly all the rates are of silanes and germanes, and none is of Mo, W, Ru, Rh or Ir, nor of an exchange between centres, a silylation, an addition to an oxo or a transfer of O.", "In 47 random cases with a rate, most of them small, a separate search from other random starts gave one over ten times higher in 1 (2%), by 300,000 times, and over ten times lower in 2.", "DFT refines only the potential's lowest saddle for a stage, unless that fails. ", "No site's model was checked against a measurement on a surface. So a small difference between two sites may be chance."], "molecules": {"MoOF4": {"spin": "singlet", "reacting_bonds": ["Mo–F 1.84 Å, order 0.90"], "charges_e": ["Mo +1.13"], "dipole_D": 0.24, "symmetry_number": 4}, "Si(NH2)(OSiH3)3": {"spin": "singlet", "reacting_bonds": ["H–N 1.01 Å, order 0.93"], "dipole_D": 1.16, "symmetry_number": 1}, "MoO(NHSi(OSiH3)3)F3": {"spin": "singlet", "reacting_bonds": ["Mo–N 1.92 Å, order 1.11"], "charges_e": ["Mo +1.01"], "dipole_D": 3.68, "symmetry_number": 1}, "HF": {"spin": "singlet", "reacting_bonds": ["H–F 0.93 Å, order 0.97"], "dipole_D": 1.9, "symmetry_number": 1}}, "reaction_enthalpy_at_298_K_kJ_mol": {"ωB97M-V": 13.0, "PW6B95-D3(BJ)": 1.6, "PBE0-D3(BJ)": 9.9, "r²SCAN-D4": 24.0, "range": "22.4 kJ/mol, 185% of their mean size", "signs": "too near zero to tell"}, "of_which_zero_point_kJ_mol": -5.0, "reaction_entropy_at_298_K_J_mol_K": -59.0, "ωB97M-V_reaction_free_energy_at_1_bar_kJ_mol": {"100 °C": 35.0, "200 °C": 40.8, "300 °C": 46.4, "400 °C": 51.9}, "paths": [{"whole_spin": "singlet", "tries": 224, "path": "The lowest found. A lower one may exist.", "stages": [{"saddle_between": "the reactants' complex and the products' complex, by descents on the potential, whose saddle is like this one", "imaginary_mode_cm-1": "638i", "enthalpy_over_the_free_reactants_at_298_K_kJ_mol": {"ωB97M-V": 19.4, "PW6B95-D3(BJ)": 17.2, "PBE0-D3(BJ)": 16.4, "r²SCAN-D4": 18.2, "range": "3.0 kJ/mol, 17% of their mean size", "signs": "agree"}, "of_which_zero_point_kJ_mol": -3.4, "entropy_at_298_K_J_mol_K": -191.2, "parting": ["Mo–F 2.30 Å, order 0.39", "H–N 1.33 Å, order 0.35"], "forming": ["Mo–N 2.08 Å, order 0.78", "H–F 1.12 Å, order 0.55"], "charge_on_the_first_reactants_atoms_e": -0.01, "structure_Å": "Mo 0.00 0.00 0.00; F -0.98 1.52 -0.27; F 1.46 0.99 -1.48; F 1.12 0.78 1.23; F -0.58 -0.77 -1.59; O -0.86 -0.94 1.03; N 1.71 -1.09 -0.45; H 2.37 -1.10 0.33; H 1.89 -0.01 -1.19; Si 1.61 -2.64 -1.25; O 1.52 -2.44 -2.85; Si 0.66 -1.87 -4.13; H 1.24 -2.49 -5.35; H -0.76 -2.27 -4.01; H 0.78 -0.40 -4.21; O 2.99 -3.41 -0.88; Si 3.86 -4.61 -1.60; H 4.66 -5.27 -0.55; H 2.93 -5.59 -2.22; H 4.75 -4.04 -2.64; O 0.34 -3.46 -0.68; Si -1.11 -4.12 -1.09; H -2.17 -3.09 -1.00; H -1.04 -4.66 -2.47; H -1.39 -5.21 -0.13"}], "lowest_complexes_found": [{"what": "the reactants' complex", "enthalpy_over_the_free_reactants_at_298_K_kJ_mol": {"ωB97M-V": -90.1, "PW6B95-D3(BJ)": -93.0, "PBE0-D3(BJ)": -85.6, "r²SCAN-D4": -86.5, "range": "7.4 kJ/mol, 8% of their mean size", "signs": "agree"}, "entropy_at_298_K_J_mol_K": -188.3, "parting": ["Mo–F 1.85 Å, order 0.91", "H–N 1.02 Å, order 0.91"], "forming": ["Mo–N 2.41 Å, order 0.40", "H–F 2.58 Å, order 0.00"], "charge_on_the_first_reactants_atoms_e": -0.08}]}], "rates": {"°C": [100, 200, 300, 400], "log10_rate_constant_cm3_per_molecule_and_s": {"ωB97M-V": [-19.1, -18.4, -18.0, -17.6], "PW6B95-D3(BJ)": [-18.8, -18.2, -17.8, -17.5], "PBE0-D3(BJ)": [-18.6, -18.1, -17.7, -17.4], "r²SCAN-D4": [-19.0, -18.4, -17.9, -17.6], "range": [0.5, 0.3, 0.3, 0.2]}, "ωB97M-V_log10_chance_per_collision": [-9.4, -8.8, -8.4, -8.1], "ωB97M-V_limited_at_300_°C_by": "a saddle", "ωB97M-V_tunnelling_factor_at_the_highest_saddle": [1.3, 1.2, 1.1, 1.1]}, "doubts": ["Some of these results are doubtful; see the notes after them."], "notes_on_the_results": {"doubts": ["In the product the new group has bent back and binds the metal again (Mo–O 2.44 Å, order 0.18), which lowers its enthalpy and entropy. A surface may not allow that, unless it's by a neighbouring group of the site itself."]}, "run_times": ["search over shapes, conformers and spins, with the learned potential OrbMol-v2, 4 runs (2 to 23 atoms): 12 to 213 s each on 4 vCPUs (AMD EPYC, Intel Xeon).", "ωB97X-D3(BJ) relaxations and vibrations, and single points in four functionals, in PySCF (6 atoms): 175 s on 8 vCPUs (AMD EPYC).", "ωB97X-D3(BJ) relaxations and vibrations, and single points in four functionals, in PySCF (19 atoms): 1,183 s on 16 vCPUs (AMD EPYC).", "ωB97X-D3(BJ) relaxations and vibrations, and single points in four functionals, in PySCF (23 atoms): 3,978 s on 32 vCPUs (Intel Xeon).", "ωB97X-D3(BJ) relaxations and vibrations, and single points in four functionals, in PySCF (2 atoms): 10 s on 4 vCPUs (AMD EPYC).", "search for a reaction's path, with the learned potential OrbMol-v2, 2 runs (25 atoms): 1,004 to 1,171 s each on 16 vCPUs (AMD EPYC).", "ωB97X-D3(BJ) saddle search and vibrations, and single points in four functionals, in PySCF (25 atoms): 3,237 s on 32 vCPUs (AMD EPYC).", "ωB97X-D3(BJ) relaxation of a complex, its vibrations, and single points in four functionals, in PySCF (25 atoms): 4,107 s on 32 vCPUs (AMD EPYC)."]}